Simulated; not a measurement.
{"formula": "NiSi3P3", "space_group": "P2_1", "property": "orbital make-up of the electronic states", "method": {"name": "r²SCAN, with Löwdin's projections of the states", "program": "our DFT code", "known_error": "In our tests on 61 crystals, our DFT code and VASP agreed within 0.05 eV on a centre and 1 point on a share nine times in ten, but another choice of orbitals often changes a share by 10 to 60% of itself, and typically moves a centre by 0.1 eV, or by 0.3 for an early metal's d and 0.7 for a metal's p."}, "notes": ["Our DFT code projects the states on free atoms' orbitals, made orthogonal by Löwdin's method, and our own script averages over energy, so counts and shares are approximate.", "A shell's centre is the mean energy of the middle 80% of its filled states, over all its element's atoms, and its marks are the means around their 10% and 90% points. Its count includes its share of the bonds, so a formally empty shell has one too.", "Energies are from the Fermi level, and states are counted down to −12 eV, or −17 for Si 3p and P 3p. A shell may have gaps between its marks, so its centre is a mean and needn't be a level. Weight in a distant band can pull a mark far out, and the centre too.", "Densities of states are of both spins, and are converged to about 5%, except beside narrow peaks and in dips. Those at the Fermi level are averaged over about 0.1 eV, so beside a steep edge they take in its tail.", "The rest of the states lies in shells that aren't named, such as most elements' outer s, or in no orbital, as between the atoms. Most metals' empty p shells aren't projected on, so their neighbours' counts and shares take in part of that weight."], "structure": {"cell": {"a": 5.89, "b": 5.874, "c": 12.852, "beta": 90.16}, "sites": [["Ni", "2a", 0.0014, 0, 0.3776], ["Ni", "2a", 0.4828, 0.0605, 0.8836], ["Si", "2a", 0.0628, 0.5094, 0.9298], ["Si", "2a", 0.0915, 0.3738, 0.4533], ["Si", "2a", 0.1679, 0.4855, 0.1818], ["Si", "2a", 0.3582, 0.9632, 0.4302], ["Si", "2a", 0.3743, 0.9665, 0.7196], ["Si", "2a", 0.4711, 0.9319, 0.1737], ["P", "2a", 0.027, 0.1157, 0.6763], ["P", "2a", 0.1183, 0.1229, 0.9257], ["P", "2a", 0.1298, 0.0991, 0.2149], ["P", "2a", 0.3565, 0.5814, 0.6795], ["P", "2a", 0.4052, 0.6737, 0.9503], ["P", "2a", 0.4396, 0.5706, 0.4279]], "relaxed_in": "r²SCAN", "starting_structure": "a guess, made by putting other elements into another crystal's structure, and relaxing or resizing it with learned potentials"}, "values": {"filled_shells": {"Ni 3d": {"electrons_per_atom": 8.8, "centre_eV": -3.45, "lower_mark_eV": -5.0, "upper_mark_eV": -2.2}, "Si 3p": {"electrons_per_atom": 2.6, "centre_eV": null, "lower_mark_eV": null, "upper_mark_eV": -2.2}, "P 3p": {"electrons_per_atom": 3.6, "centre_eV": -5.05, "lower_mark_eV": -9.3, "upper_mark_eV": -2.3}}, "states_at_the_fermi_level_per_eV_per_atom": 0.33, "mean_states_per_eV_per_atom_in_ranges_from_the_fermi_level": {"−1.5 to 0 eV": 0.095, "−0.3 to 0 eV": 0.33, "0 to 0.3 eV": 0.4, "0 to 1.5 eV": 0.41}, "shares_at_the_fermi_level_percent": {"Si 3p": 26, "Ni 3d": 24, "P 3p": 21, "the rest": 29}, "states_at_the_fermi_level_per_eV_per_atom_of_its_element": {"Ni 3d": 0.57, "Si 3p": 0.2, "P 3p": 0.16}}, "ground_state": {"method": "r²SCAN", "program": "our DFT code", "energy_above_hull_meV_per_atom": 76, "magnetic_order": "none"}, "notes_on_the_results": {"notes": ["Part of Si 3p lies far down, among the s bands, which pull its lower mark down to −12.5 eV, and can pull its centre too, which comes out at −5.61 eV, so neither is given as a value.", "Within 1.5 eV of the Fermi level the density of states, per eV and atom and averaged over about 0.1 eV, is highest (0.48) at +0.90 eV. Unaveraged, it is under 0.002, as in a gap or a very light band, from about −1.58 to −0.58 eV.", "The remaining notes are on the crystal's structure and ground state.", "The ground state's Fermi level lies about 0.5 eV above a gap of about 1.0 eV, with 4 electrons between them for every 28 atoms."]}, "run_times": {"this_property": ["Our DFT code, r²SCAN single point with density of states (28 atoms, 108 k-points, 605-point k-mesh for the density of states): 2.7 min on 16 vCPUs (AMD EPYC)."]}}